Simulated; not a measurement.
{"formula": "Ba5Sr2Ta3O15", "space_group": "I4", "property": "magnetic ground state among collinear orders", "method": {"name": "r²SCAN", "program": "dft", "known_error": "On oxides and halides that come out as metals without a U in our tests, it told rightly whether a magnet has a net moment or is an antiferromagnet in 25 of 44, and gave moments to 32 of 38 that have no magnetic order. Its competing phases and elements may have used any of our builds. Put on one zero, their energies agreed within 0.13 meV per atom in nine of ten, but about one magnetic run in fifty ended in another state."}, "notes": ["The moments are spins alone, and a site's is that within a sphere whose radius is about 0.4 of its atom's shortest bond.", "A label such as O3 counts that element's sites, in the structure's order.", "The values with spin–orbit coupling rest on a further run, with no atom moved and the spins started along c. All the others leave it out.", "Without a U, r²SCAN can turn an insulating oxide or halide with moments into a metal.", "r²SCAN can give a metal moments that are too large, or that the real one lacks, and can choose the wrong order."], "caution": "Some of these results are doubtful; see the notes after them.", "values": {"magnetic_order": "ferromagnetic", "kind_of_order_is_decided_in_this_method": false, "net_moment_μB_per_formula_unit": 1.0, "magnetisation_T": 0.03, "site_moments_μB": {"O3": 0.05, "O7": 0.04, "O4": 0.14, "O5": 0.05, "O8": 0.06, "O9": 0.11, "O6": 0.05}, "spin_polarisation_at_fermi_level_percent": -95, "whole_band_gap_of_the_insulating_spin_eV": 4.79, "with_spin_orbit": {"net_spin_moment_μB_per_formula_unit": 0.99}, "without_it_on_the_same_k_points": {"net_spin_moment_μB_per_formula_unit": 1.0}, "list_of_orders": [{"order": "parallel spins", "energy_meV_per_magnetic_atom": 0}, {"order": "no moments", "energy_meV_per_magnetic_atom": 9.1}]}, "structure": {"cell": {"a": 13.307, "c": 8.811}, "sites": [["Ba", "4b", 0, 0.5, 0], ["Ba", "8c", 0.1069, 0.2053, 0.4718], ["Ba", "8c", 0.1083, 0.2079, 0.0241], ["Sr", "8c", 0.0867, 0.7339, 0.7505], ["Ta", "2a", 0, 0, 0.2322], ["Ta", "2a", 0, 0, 0.719], ["Ta", "8c", 0.0919, 0.6971, 0.2501], ["O", "2a", 0, 0, 0.0209], ["O", "2a", 0, 0, 0.5044], ["O", "8c", 0.0424, 0.8579, 0.2567], ["O", "8c", 0.054, 0.335, 0.2517], ["O", "8c", 0.06, 0.3742, 0.7485], ["O", "8c", 0.0636, 0.1318, 0.7506], ["O", "8c", 0.087, 0.7147, 0.027], ["O", "8c", 0.0892, 0.7108, 0.4749], ["O", "8c", 0.2298, 0.7503, 0.2509]], "relaxed_in": "r²SCAN", "starting_structure": "a guess, made by putting other elements into another crystal's structure, and relaxing or resizing it with learned potentials"}, "ground_state": {"method": "r²SCAN", "program": "dft", "energy_above_hull_meV_per_atom": 25}, "notes_on_the_results": {"notes": ["By their coarse meshes of k-points, the list's energies can be several meV off.", "The polarisation is averaged over about 0.1 eV, and is negative since it favours the minority spin.", "The crystal's relaxation began in space group P1 with 50 atoms in the primitive cell, and ended within 0.03 Å of the higher symmetry of space group I4.", "The magnetic order is undecided, since the lowest states are too close to rank with confidence. One of them has a net moment of 0.5 μB per formula unit, and the values are for another.", "This is the lowest state found from nine collinear starts. The list's distances and energies, per magnetic atom, are from rougher runs with fewer k-points, on the structure relaxed from parallel spins. With the two compared states relaxed and with the full k-points, the best other state lies 8.8 meV per magnetic atom higher. The atoms that count as magnetic here are 27% of the O.", "The ground state's Fermi level lies about 0.2 eV below a gap of about 4.5 eV, with 2 holes between them for every 50 atoms. A functional without exact exchange, or a high symmetry, can spread out a carrier that the real crystal traps. It is a half-metal, with its gap in the majority spin."]}}